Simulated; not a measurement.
{"title": "Ordered monolayers of R–NH₂ (R = octyl) on bare Nb(110)", "method": "Plane-wave PAW DFT in VASP 6.6.1, at 0 K with no vibrations. rev-vdW-DF2 relaxed the structures, and r²SCAN+rVV10, optB88-vdW and BEEF-vdW are single points on those. The three vdW-DFs use VASP's recommended PAW datasets at 500 eV, and r²SCAN+rVV10 harder ones at 600 eV. The single points have real-space projectors, a dipole correction and on a metal a finer mesh of k-points than the relaxations. Smearing is Gaussian, of 0.15 eV on a metal and otherwise 0.03, and energies are extrapolated to none. At each density, rigid molecules with extended chains were packed from random starts, the learned potential PET-MAD-S with D3 relaxed and varied the best of those, and DFT relaxed the lowest few. The free molecule is the lowest of up to four conformers, with its chain extended.", "known_errors": "This kind of calculation missed our marks against measured monolayers, each of which was compared at its measured density, or else at the one with the lowest energy per molecule. For 33 layers the change of work function was off by 0.5 to 0.6 eV (69 to 87%, by the functional), mostly too negative, which is about as poor as guessing one value. Only 8 of those were measured from a clean face, and there rev-vdW-DF2 was off by 0.4 eV (56%). The tilts of 22 were off by 23° (109%), mostly too large. The thicknesses of 13 were off by 18%, and the densities of 18 by 19%, both mostly too small. The energies are unchecked. A second, harder search of 55 random layers found a packing over 0.1 eV lower for 3 of them, by up to 0.3 eV (16%). It moved their changes of work function, which depend strongly on the packing, by about 0.14 eV (12%) on average, and by up to 1.6 eV. Finer k-points moved 16 layers' energies by at most 0.02 eV (0.3% on average). The layer is a perfect crystal with at most three molecules in its cell, on a flat face. So small a cell can space the heads unevenly, which overstates a layer's crowding. A real layer has disordered chains, domains and pinholes, and may rebuild the face, as thiolates do on Cu, Ag and Au by binding adatoms. The search started from the stated form of the head, with acidic protons free to move, so another form may be lower. No barrier to forming the layer, or to its falling apart, was calculated. The energies leave out the entropy that a gas loses on binding, and any solvent, so they don't by themselves say which density forms. ", "face": {"name": "bare Nb(110)", "made": "The slab was cut from the bulk crystal, with 4 atomic layers. The lowest 2 are held at the bulk's places. It keeps the lattice constants of r²SCAN+rVV10, and was relaxed again in each layer's own cell."}, "molecule": {"formula": "C₈H₁₉N", "smiles": "NCCCCCCCC", "R": "octyl"}, "equation": "R–NH₂ → RNH₂*", "notation": "* marks what is on the face, and a negative energy is downhill from the clean face and the gas. A tilt is from the face's normal, and the thickness runs from the clean face's highest atom to each molecule's highest, both other than H, and is averaged over the cell's molecules. The change of work function is that of the vacuum level over the face, against that under the slab.", "layers": [{"molecules_per_nm²": 5.21, "area_per_molecule_Å²": 19.2, "molecules_in_the_cell": 2, "k_points": "5×9", "energy_of_the_equation_per_molecule_eV": {"rev-vdW-DF2": -1.43, "r²SCAN+rVV10": -1.5, "optB88-vdW": -1.72, "BEEF-vdW": -1.02}, "energy_per_area_in_rev-vdW-DF2_eV_per_nm²": -7.5, "change_of_work_function_eV": {"rev-vdW-DF2": -2.8, "r²SCAN+rVV10": -2.99, "optB88-vdW": -2.81, "BEEF-vdW": -2.77}, "work_function_of_the_clean_slab_eV": {"rev-vdW-DF2": 4.69, "r²SCAN+rVV10": 4.67, "optB88-vdW": 4.7, "BEEF-vdW": 4.68}, "tilt_of_each_tail_degrees": [24, 25], "thickness_Å": 11.7, "gauche_bonds_within_the_cell's_tails": 0, "each_molecule's_bonds_to_the_face_Å": ["N–Nb 2.41", "N–Nb 2.37"], "packings_relaxed_with_the_potential": 80, "DFT's_other_packings_above_it_eV_per_molecule": [0.01, 0.01]}, {"molecules_per_nm²": 4.34, "area_per_molecule_Å²": 23.0, "molecules_in_the_cell": 1, "k_points": "8×10", "energy_of_the_equation_per_molecule_eV": {"rev-vdW-DF2": -1.51, "r²SCAN+rVV10": -1.56, "optB88-vdW": -1.77, "BEEF-vdW": -1.24}, "energy_per_area_in_rev-vdW-DF2_eV_per_nm²": -6.6, "change_of_work_function_eV": {"rev-vdW-DF2": -2.58, "r²SCAN+rVV10": -2.78, "optB88-vdW": -2.58, "BEEF-vdW": -2.54}, "work_function_of_the_clean_slab_eV": {"rev-vdW-DF2": 4.68, "r²SCAN+rVV10": 4.68, "optB88-vdW": 4.71, "BEEF-vdW": 4.68}, "tilt_of_each_tail_degrees": [33], "thickness_Å": 11.1, "gauche_bonds_within_the_cell's_tails": 0, "each_molecule's_bonds_to_the_face_Å": ["N–Nb 2.37"], "packings_relaxed_with_the_potential": 58, "DFT's_other_packings_above_it_eV_per_molecule": [0.02, 0.03]}, {"molecules_per_nm²": 3.72, "area_per_molecule_Å²": 26.9, "molecules_in_the_cell": 2, "k_points": "4×8", "energy_of_the_equation_per_molecule_eV": {"rev-vdW-DF2": -1.55, "r²SCAN+rVV10": -1.64, "optB88-vdW": -1.83, "BEEF-vdW": -1.16}, "energy_per_area_in_rev-vdW-DF2_eV_per_nm²": -5.8, "change_of_work_function_eV": {"rev-vdW-DF2": -2.34, "r²SCAN+rVV10": -2.49, "optB88-vdW": -2.34, "BEEF-vdW": -2.31}, "work_function_of_the_clean_slab_eV": {"rev-vdW-DF2": 4.68, "r²SCAN+rVV10": 4.67, "optB88-vdW": 4.7, "BEEF-vdW": 4.67}, "tilt_of_each_tail_degrees": [51, 50], "thickness_Å": 9.0, "gauche_bonds_within_the_cell's_tails": 0, "each_molecule's_bonds_to_the_face_Å": ["N–Nb 2.34", "N–Nb 2.37"], "packings_relaxed_with_the_potential": 78, "DFT's_other_packings_above_it_eV_per_molecule": [0.01, 0.14]}], "between_the_densities": {"molecules_per_nm²_with_the_lowest_energy_per_molecule": {"rev-vdW-DF2": 3.72, "r²SCAN+rVV10": 3.72, "optB88-vdW": 3.72, "BEEF-vdW": 4.34}, "one_density_is_within_0.05_eV_of_the_lowest_in_every_method": false, "energy_of_each_added_molecule_eV": {"from 3.72 to 4.34 per nm²": {"rev-vdW-DF2": -1.2, "r²SCAN+rVV10": -1.1, "optB88-vdW": -1.4, "BEEF-vdW": -1.7}, "from 4.34 to 5.21 per nm²": {"rev-vdW-DF2": -1.0, "r²SCAN+rVV10": -1.2, "optB88-vdW": -1.5, "BEEF-vdW": 0.1}}, "note": "An added molecule's energy is a small difference between two layers, which magnifies their errors several times."}, "structure_of_one_layer": {"molecules_per_nm²": 4.34, "cell_Å": [[0.951, 5.379, 0.0], [-3.804, 2.69, 0.0], [0.0, 0.0, 36.0]], "atoms_Å": ["Nb -2.85 4.03 1.00 held", "Nb -1.90 5.38 3.33 held", "Nb -1.90 1.35 5.67", "Nb -0.94 2.69 8.10", "Nb 0.00 4.03 1.00 held", "Nb 0.00 0.00 3.33 held", "Nb -2.85 4.04 5.68", "Nb -1.91 5.40 7.87", "Nb -1.90 1.34 1.00 held", "Nb -0.95 2.69 3.33 held", "Nb -0.01 4.02 5.67", "Nb -0.03 -0.02 7.85", "N -1.13 2.71 10.47", "C -1.03 3.96 11.23", "C -1.43 3.88 12.70", "C -1.37 5.25 13.37", "C -1.81 5.25 14.84", "C -1.76 6.64 15.47", "C -2.17 6.67 16.94", "C -2.09 8.07 17.56", "C -2.49 8.10 19.04", "H -0.45 2.01 10.79", "H -2.07 2.28 10.56", "H -1.67 4.71 10.71", "H 0.00 4.34 11.12", "H -2.46 3.47 12.78", "H -0.78 3.16 13.24", "H -2.00 5.96 12.80", "H -0.34 5.65 13.30", "H -2.84 4.85 14.92", "H -1.17 4.56 15.42", "H -0.73 7.05 15.38", "H -2.40 7.33 14.90", "H -1.53 5.97 17.52", "H -3.21 6.28 17.04", "H -2.74 8.76 16.99", "H -1.06 8.45 17.45", "H -1.82 7.45 19.64", "H -3.52 7.74 19.18", "H -2.43 9.11 19.45"]}, "run_times": ["rev-vdW-DF2 relaxation of a molecule in VASP, with the learned potential PET-MAD-S choosing the steps, 2 runs (28 atoms): 209 to 240 s each on 32 vCPUs (AMD EPYC, Intel Xeon).", "single points of a molecule in VASP, in rev-vdW-DF2, optB88-vdW, BEEF-vdW (28 atoms): 288 s on 32 vCPUs (AMD EPYC).", "single points of a molecule in VASP, in r²SCAN+rVV10 (28 atoms): 267 s on 32 vCPUs (AMD EPYC).", "search over packings with the learned potential PET-MAD-S and D3, 2 runs (76 to 84 atoms): 257 to 298 s each on 32 vCPUs (Intel Xeon).", "rev-vdW-DF2 relaxation in VASP, with the learned potential PET-MAD-S choosing the steps, 6 runs (76 to 84 atoms): 1,232 to 2,640 s each on 32 vCPUs (AMD EPYC, Intel Xeon).", "rev-vdW-DF2 relaxation in VASP, with the learned potential PET-MAD-S choosing the steps, 12 runs (12 to 40 atoms): 789 to 2,348 s each on 16 vCPUs (AMD EPYC, Intel Xeon).", "single points in VASP, in rev-vdW-DF2, optB88-vdW, BEEF-vdW, 5 runs (76 to 84 atoms): 1,992 to 4,457 s each on 32 vCPUs (AMD EPYC, Intel Xeon).", "single points in VASP, in rev-vdW-DF2, optB88-vdW, BEEF-vdW, 7 runs (12 to 40 atoms): 1,538 to 5,253 s each on 16 vCPUs (AMD EPYC).", "single points in VASP, in r²SCAN+rVV10, 6 runs (12 to 84 atoms): 1,890 to 5,036 s each on 32 vCPUs (AMD EPYC).", "single points in VASP, in rev-vdW-DF2, with spin, 2 runs (76 to 84 atoms): 1,030 to 1,494 s each on 32 vCPUs (Intel Xeon).", "search over packings with the learned potential PET-MAD-S and D3 (40 atoms): 220 s on 16 vCPUs (AMD EPYC).", "single points in VASP, in rev-vdW-DF2, with spin (40 atoms): 933 s on 16 vCPUs (AMD EPYC)."]}